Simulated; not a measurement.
{"title": "A molecule parts over two of the surface's atoms (the etchant: HCl; the proton's relay: none; the surface: bare rutile TiO₂(110); the earlier steps: 3 × HCl on one Ti; the atoms to which its halves are drawn: Ti and O)", "sort": "a molecule parts over two of the surface's atoms", "series": [{"series": "A molecule parts over two of the surface's atoms (the etchant: HCl; the proton's relay: none; the earlier steps: 3 × HCl on one cation; the atoms to which its halves are drawn: a cation and O)", "what_changes": "the surface and its site", "here": "bare rutile TiO₂(110); Ti and O"}, {"series": "A molecule parts over two of the surface's atoms (the etchant: HCl; the proton's relay: none; the surface: bare rutile TiO₂(110); the atoms to which its halves are drawn: Ti and O; the earlier steps' gas: HCl)", "what_changes": "the number of earlier steps on that atom", "here": "3"}, {"series": "A molecule parts over two of the surface's atoms (the etchant: HX; the proton's relay: none; the surface: bare rutile TiO₂(110); the earlier steps: 3 × HX on one Ti; the atoms to which its halves are drawn: Ti and O)", "what_changes": "the halogen X", "here": "Cl"}], "method": "The structures were to be converged with r²SCAN+rVV10 on a slab, in the DFT code, after any search for them with a learned potential.", "no_result": "The step wasn't searched, since the product of the earlier step *TiCl + *O + HCl(g) → *TiCl–Cl + *O–H rearranged as it relaxed. ", "run_times": ["search for the lowest product with the learned potential PET-MAD and D3(BJ), 3 runs (128 to 130 atoms): 456 to 986 s each on 16 vCPUs (AMD EPYC).", "r²SCAN+rVV10 relaxation, with the learned potential PET-MAD choosing the steps, 5 runs (126 to 130 atoms): 66 to 183 s each on 16 vCPUs (AMD EPYC).", "r²SCAN+rVV10 single point, with a search for lower electronic states, 5 runs (126 to 130 atoms): 152 to 177 s each on 16 vCPUs (AMD EPYC).", "r²SCAN+rVV10 relaxation of a molecule in the DFT code, with the learned potential PET-MAD choosing the steps (2 atoms): 11 s on 8 vCPUs (AMD EPYC).", "r²SCAN+rVV10 single point of a molecule in the DFT code, with a search for lower electronic states (2 atoms): 15 s on 8 vCPUs (AMD EPYC)."]}